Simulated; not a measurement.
{"series": "Adsorption of the secondary amines on bare monoclinic ZrO₂(-111)", "what_changes": "the alkyl groups", "about": "These values are gathered from the members' own records, and the series may have further members that aren't given here. A pair of members is compared in the methods that have both. The methods disagree on it if two put it in opposite orders, each by more than any stated margin, and it's otherwise too close to tell if one is within that margin. Signs are counted likewise. A percentage is null where the mean size is within the margin. Agreement between methods doesn't show that they're right.", "quantities": [{"quantity": "adsorption energy, in eV", "methods_and_checks": ["Plane-wave PAW DFT, with one adsorbate in a periodic slab's cell. A learned potential proposed the poses, r²SCAN+rVV10 relaxed the best, and the other functionals took its lowest structure, which they relaxed again on metals and left as it was elsewhere, so another form may be lower in them. Each value is for the lowest structure found in which the adsorbate stays whole, counted from the clean slab and the free adsorbate, and is negative for binding. A member that reacted in every start, or in effect in its lowest structure, is missing. Reactions weren't searched for and no barrier was calculated, so a member with no remark on a lower product may be only metastable too. Members can also differ in their cell, as each one's coverage shows, and unlike surfaces in their slab's thickness and in how fully they're ended."], "members": [{"member": "HNMe2", "note": "0.8 per nm²; N bonded to the surface's Zr at 2.40 Å", "r²SCAN+rVV10": -1.57, "rev-vdW-DF2": -1.42, "RPBE-D3": -1.39, "HSE06-D3": -1.58, "ωB97M-V": -1.63}, {"member": "HNEtMe", "note": "0.8 per nm²; N bonded to the surface's Zr at 2.44 Å", "r²SCAN+rVV10": -1.58, "rev-vdW-DF2": -1.41, "RPBE-D3": -1.41, "HSE06-D3": -1.62, "ωB97M-V": -1.67}, {"member": "HNEt2", "note": "0.8 per nm²; N bonded to the surface's Zr at 2.40 Å", "r²SCAN+rVV10": -1.55, "rev-vdW-DF2": -1.38, "RPBE-D3": -1.38, "HSE06-D3": -1.61, "ωB97M-V": -1.65}], "agreement": {"margin": 0.05, "all methods": {"on_each_member's_sign": {"agree": 3, "disagree": 0}, "on_each_pair's_order": {"agree": 0, "disagree": 0, "too_close_to_tell": 3}}, "rev-vdW-DF2 against r²SCAN+rVV10": {"on_each_member's_sign": {"agree": 3, "disagree": 0}, "on_each_pair's_order": {"agree": 0, "disagree": 0, "too_close_to_tell": 3}, "mean_difference": 0.163, "mean_absolute_difference_as_percent_of_the_mean_size": 10.4, "mean_absolute_difference_in_changes_between_members_as_percent_of_their_mean_size": null}, "RPBE-D3 against r²SCAN+rVV10": {"on_each_member's_sign": {"agree": 3, "disagree": 0}, "on_each_pair's_order": {"agree": 0, "disagree": 0, "too_close_to_tell": 3}, "mean_difference": 0.173, "mean_absolute_difference_as_percent_of_the_mean_size": 11.1, "mean_absolute_difference_in_changes_between_members_as_percent_of_their_mean_size": null}, "HSE06-D3 against r²SCAN+rVV10": {"on_each_member's_sign": {"agree": 3, "disagree": 0}, "on_each_pair's_order": {"agree": 0, "disagree": 0, "too_close_to_tell": 3}, "mean_difference": -0.0367, "mean_absolute_difference_as_percent_of_the_mean_size": 2.3, "mean_absolute_difference_in_changes_between_members_as_percent_of_their_mean_size": null}, "ωB97M-V against r²SCAN+rVV10": {"on_each_member's_sign": {"agree": 3, "disagree": 0}, "on_each_pair's_order": {"agree": 0, "disagree": 0, "too_close_to_tell": 3}, "mean_difference": -0.0833, "mean_absolute_difference_as_percent_of_the_mean_size": 5.3, "mean_absolute_difference_in_changes_between_members_as_percent_of_their_mean_size": null}}}]}